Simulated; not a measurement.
{"title": "Diffusion of V through C49 TiSi₂, as an interstitial", "series": ["Guests in C49 TiSi₂, between the sites", "V in silicides, between the sites"], "method": "Plane-wave PAW DFT in our DFT code, in a neutral periodic cell of the ideal crystal, of fixed size, at 0 K, with no zero-point energy or spin–orbit coupling. The learned potential PET-OMat-S 1.0 proposed starting structures, and gives none of the values. r²SCAN relaxed them with quicker settings: a 2×2×2 k-mesh, a smearing of 0.2 eV, coarser grids, larger cores for a host's late metals, and plane waves that fade out around 390 eV. r²SCAN's energies are single points at those structures, on a 5×5×5 mesh (interpolated from a coarser one) with that cutoff at 390 eV and a search for lower electronic and magnetic states, and are extrapolated from a smearing of 0.1 eV to none. PBEsol, RPBE and optB86b-vdW gave single points on the coarse mesh, with spin only where r²SCAN has moments and with those structures stretched to each one's own lattice, and take r²SCAN's correction for the mesh.", "search": "The potential found 18 forms and tried 68 paths between them. r²SCAN then made 23 relaxations, screened the saddles that could matter by single points, and made 10 climbing-image elastic bands, from bent starts. No saddle's vibrations were calculated. The search lets the guest push out a host atom that stays near, but adds no other defect to the ideal crystal. This is diffusion through the perfect lattice, while in a real film grain boundaries are often much faster.", "definitions": "The migration barrier is the highest saddle of the lowest path found on which the guest can travel without end, over the defect's lowest form. The highest saddle over the guest's own element is the solution energy plus the barrier. The guest comes from body-centred cubic V. A relaxation volume is by how much the defect would swell the crystal at a fixed shape (which the bulk modulus also assumes), and directions are on the conventional cell's three axes.", "known_errors": "Interstitials' barriers in compounds haven't been checked against measurements. In tests, a final mesh 1.6 times as dense moved 9 barriers by 0.01 eV on average (0.4% of their size, and 0.03 eV at most), and 21 vacancies' formation energies by 0.03 eV on average (1.4% of their size, and 0.13 eV at most). Cells of twice the size moved 14 barriers by 0.09 eV on average (3.0% of their size, and 0.39 eV at most), and 12 vacancies' formation energies by 0.07 eV on average (2.3% of their size, and 0.29 eV at most). VASP in our DFT code's place moved 7 barriers by 0.01 eV on average (0.3% of their size, and 0.02 eV at most), and 4 vacancies' formation energies by 0.01 eV on average (0.3% of their size, and 0.02 eV at most). The search can miss a lower path or form. Of 53 routes that a test searched again, twice as hard and with other potentials, 4 ended with a saddle or a resting form over 0.1 eV lower, and 2 with one that much higher, by up to 23% of the barrier. ", "host": {"name": "C49 TiSi₂", "structure": "ZrSi₂ type (C49)", "space_group": "Cmcm (63)", "r²SCAN lattice constants, Å": [3.527, 13.514, 3.565], "r²SCAN bulk modulus, GPa": 139, "supercell": "120 sites, at least 13.2 Å from their images", "formation energy, eV per atom": {"r²SCAN": -0.55, "PBEsol": -0.67, "RPBE": -0.52, "optB86b-vdW": -0.57}, "r²SCAN mean Bader charges, e": {"Ti": 1.25, "Si": -0.62}, "r²SCAN chemical potentials, in eV from the pure elements'": {"Ti-rich (where Si vacancies cost nothing)": {"Ti": -0.25, "Si": -0.71}, "Si-rich": {"Ti": -1.66, "Si": 0.0}}}, "values": {"migration barrier, eV": {"r²SCAN": 2.24, "PBEsol": 2.23, "RPBE": 2.19, "optB86b-vdW": 2.25}, "solution energy, eV": {"r²SCAN": 2.65, "PBEsol": 2.86, "RPBE": 2.46, "optB86b-vdW": 2.61}, "highest saddle over the guest's own element, eV": {"r²SCAN": 4.89, "PBEsol": 5.09, "RPBE": 4.65, "optB86b-vdW": 4.86}, "directions": "That barrier is for travel along [1 0 0] or any equivalent.", "migration barrier within the (0 1 0) plane or any equivalent, eV": {"r²SCAN": 2.4, "PBEsol": 2.36, "RPBE": 2.32, "optB86b-vdW": 2.39}, "migration barrier in all three dimensions (an upper bound), eV": {"r²SCAN": 3.46, "PBEsol": 3.24, "RPBE": 3.25, "optB86b-vdW": 3.15}, "agreement": "r²SCAN, PBEsol, RPBE and optB86b-vdW put the migration barrier from 2.19 to 2.25 eV, a spread of 3% of r²SCAN's value."}, "rates": {"about": "Each is log₁₀ of a rate in s⁻¹, as ν exp(−E/kT) with that functional's energy. ν is 6.4 THz, the frequency in a sine-shaped well of the limiting hop's r²SCAN height, length and mass. That leaves out the entropy and the number of equivalent hops, which can add two or more decades, and an error of 0.1 eV is 0.75 decades at 400 °C.", "one interstitial's passages over the highest saddle": {"100 °C": {"r²SCAN": -17.5, "PBEsol": -17.3, "RPBE": -16.8, "optB86b-vdW": -17.6}, "400 °C": {"r²SCAN": -4.0, "PBEsol": -3.9, "RPBE": -3.6, "optB86b-vdW": -4.1}, "800 °C": {"r²SCAN": 2.3, "PBEsol": 2.3, "RPBE": 2.5, "optB86b-vdW": 2.2}}}, "the lowest form, in r²SCAN": {"form": "The guest lies off the sites, 1.89 Å from the nearest.", "guest's nearest atoms' distances, Å": {"Si": [2.21, 2.21, 2.21, 2.21, 2.24], "Ti": [2.59, 2.83, 2.83, 2.83, 2.83]}, "guest's Bader charge, e": 0.22, "guest's Bader volume, Å³": 10.3, "guest's moment, μB": 0.0, "relaxation volume, Å³": 25.8, "atoms around the guest (x y z from it, Å)": "Si 2.08 -0.73 0.00; Si -2.08 -0.73 0.00; Si 0.00 -0.79 2.07; Si 0.00 -0.79 -2.07; Si 0.00 2.24 0.00; Ti 0.00 -2.59 0.00; Ti 1.77 1.29 1.79; Ti 1.77 1.29 -1.79; Ti -1.77 1.29 -1.79; Ti -1.77 1.29 1.79"}, "the highest saddle, in r²SCAN": {"on a hop in which": "an atom of Si moves 1.96 Å and the guest moves 1.78 Å", "guest's nearest atoms' distances, Å": {"Si": [2.28, 2.33, 2.35, 2.39, 2.7], "Ti": [2.55, 2.56, 2.82]}, "guest's moment, μB": 0.0, "relaxation volume, Å³": 23.1, "atoms around the guest (x y z from it, Å)": "Si -0.91 0.74 1.96; Si 0.89 1.40 -1.63; Si -0.83 -2.20 -0.03; Si -1.18 0.59 -1.99; Ti 0.85 -1.46 1.91; Ti 0.86 -1.39 -1.97; Si -2.63 0.60 0.00; Ti -0.89 2.67 -0.08; Si 2.46 0.58 1.65; Si 2.49 -1.84 -0.03; Ti -2.61 -1.36 1.75; Si 2.91 0.49 -1.84"}, "path": {"about": "Energies here are r²SCAN's with the quicker settings, over form A, which is the lowest with the final ones. These hops can be repeated without end, and each round advances the guest by 3.53 Å along [1 0 0] on average.", "forms": {"A": {"energy, eV": 0.0, "form": "The guest lies off the sites, 1.89 Å from the nearest."}, "B": {"energy, eV": 1.53, "form": "The guest is on a site of Si, 0.47 Å from its centre. An atom of Si (2.3 Å from the guest) lies off the sites, 2.18 Å from an atom of Si."}}, "hops": [{"from": "A", "to": "B", "in which": "an atom of Si moves 1.96 Å and the guest moves 1.78 Å", "top, eV": 2.25}, {"from": "B", "to": "A", "in which": "an atom of Si moves 1.96 Å and the guest moves 1.78 Å", "top, eV": 2.25}]}, "run_times": ["r²SCAN relaxation of the perfect supercell, in our DFT code (120 atoms): 64 s on 16 vCPUs (AMD EPYC).", "r²SCAN single points at the full cutoff, on the fine mesh with a search for lower electronic states, and on the coarse mesh, in our DFT code, 6 runs (120 to 121 atoms): 27 to 36 s each on one H100.", "single points in PBEsol, RPBE, optB86b-vdW, in our DFT code, 2 runs (120 to 121 atoms): 12 to 43 s each on one H100.", "relaxations of a reference crystal or molecule in each functional, in our DFT code, 8 runs (1 to 8 atoms): 5 to 69 s each on 8 vCPUs (AMD EPYC).", "a search for forms and paths with the learned potential PET-OMat-S 1.0, which only proposes structures (121 atoms): 806 s on 8 vCPUs (AMD EPYC).", "a stretch of the search for the lowest path, which is many r²SCAN relaxations and elastic bands, in our DFT code (121 atoms): 354 s on one H100."]}